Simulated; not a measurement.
{"formula": "EuAlSn", "space_group": "P6_3/mmc", "property": "magnetic ground state among collinear orders", "method": {"name": "r²SCAN", "program": "dft", "known_error": "On compounds whose moments are Eu's in our tests, it told rightly whether a magnet has a net moment or is an antiferromagnet in 40 of 65, gave a net moment to 25 of the 51 antiferromagnets, and gave moments to all 6 that have no magnetic order. Its competing phases and elements may have used any of our builds. Put on one zero, their energies agreed within 0.13 meV per atom in nine of ten, but about one magnetic run in fifty ended in another state."}, "notes": ["The moments are spins alone, and a site's is that within a sphere whose radius is about 0.4 of its atom's shortest bond.", "A label such as Eu1 counts that element's sites, in the structure's order.", "The values with spin–orbit coupling rest on a further run, with no atom moved and the spins started along c. All the others leave it out.", "The polarisation is averaged over about 0.1 eV.", "Eu's filled 4f levels lie too high, and can add states of one spin at the Fermi level, so the polarisation may be far too large.", "r²SCAN puts Eu's filled 4f levels too high, which narrows the gap of a compound of divalent Eu or closes it, and its volume can be 5% too small.", "r²SCAN can choose the wrong magnetic order in a metal."], "caution": "Some of these results are doubtful; see the notes after them.", "structure": {"cell": {"a": 4.58, "c": 17.695}, "sites": [["Eu", "2a", 0, 0, 0], ["Eu", "2b", 0, 0, 0.25], ["Al", "4f", "1/3", "2/3", 0.1595], ["Sn", "4f", "1/3", "2/3", 0.6165]], "relaxed_in": "r²SCAN", "starting_structure": "a guess, made by putting other elements into another crystal's structure, and relaxing or resizing it with learned potentials"}, "values": {"magnetic_order": "ferromagnetic", "kind_of_order_is_decided_in_this_method": false, "net_moment_μB_per_formula_unit": 7.03, "magnetisation_T": 1.02, "site_moments_μB": {"Eu1": 6.89, "Eu2": 6.8, "Sn": -0.04}, "spin_polarisation_at_fermi_level_percent": 67, "with_spin_orbit": {"sizes_of_spin_moments_μB": {"Eu": 6.81}, "net_spin_moment_μB_per_formula_unit": 6.99}, "without_it_on_the_same_k_points": {"sizes_of_spin_moments_μB": {"Eu": 6.85}, "net_spin_moment_μB_per_formula_unit": 7.02}, "list_of_orders": [{"order": "parallel spins", "energy_meV_per_magnetic_atom": 0}, {"order": "spins opposed in half of the Eu1–Eu2 pairs at 4.42 Å and 2/3 of the Eu1–Eu1 pairs at 4.58 Å", "energy_meV_per_magnetic_atom": 0.7}, {"order": "spins opposed in none of the Eu1–Eu2 pairs at 4.42 Å and 2/3 of the Eu1–Eu1 pairs at 4.58 Å", "energy_meV_per_magnetic_atom": 2.5}, {"order": "spins opposed in all of the Eu1–Eu2 pairs at 4.42 Å and 2/3 of the Eu1–Eu1 pairs at 4.58 Å", "energy_meV_per_magnetic_atom": 3.0}]}, "ground_state": {"method": "r²SCAN", "program": "dft", "energy_above_hull_meV_per_atom": 0}, "notes_on_the_results": {"notes": ["By their coarse meshes of k-points, the list's energies can be several meV off.", "Learned potentials relaxed some other structures of this formula and put them higher, and DFT didn't calculate them, so one may still be lower.", "The magnetic order is undecided, since the lowest states are too close to rank with confidence. One of them has opposed spins and no net moment, and the values are for another.", "This is the lowest state found from six collinear starts. The list's distances and energies, per Eu, are from rougher runs with fewer k-points, on the structure relaxed from parallel spins. With the full k-points, and relaxed only where that promised a gain, the best other state lies 0.6 meV per Eu higher. The list leaves out further states, from +3.0 up.", "Spin–orbit coupling takes the ground state's density of states at the Fermi level from 0.20 to 0.33 per eV per atom."]}}